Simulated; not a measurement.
{"series": "Reactions of MoH2Cp2, by its Mo–Cp, at models of a dielectric's sites", "what_changes": "the site", "about": "These values are gathered from the members' own records, and the series may have further members that aren't given here. A pair of members is compared in the methods that have both. The methods disagree on it if two put it in opposite orders, each by more than any stated margin, and it's otherwise too close to tell if one is within that margin. Signs are counted likewise. A percentage is null where the mean size is within the margin. Agreement between methods doesn't show that they're right.", "quantities": [{"quantity": "the reaction's enthalpy at 298 K, in kJ/mol", "methods_and_checks": ["Single points in def2-TZVPD in PySCF, on ωB97X-D3(BJ) structures (or in a few cases ωB97X-V's) that the learned potential OrbMol-v2 proposed, with harmonic thermal terms. Each is one reaction of free molecules in the gas, which was listed by rule, and the pair may react faster in another way. Against measurements on small molecules, ωB97M-V missed three of our five marks. Its reaction enthalpies are off by 7 kJ/mol on average (8%) in 27 cases with no transition metal, which passed, and by 20 (24%) in 14 with one, which missed. Its 16 rates of abstraction are off threefold on average, which passed. Its 12 other rates are off twentyfold, and their changes between like cases by 106%, which missed. The worst are its only two of transition metals: Ti(NMe2)4 with NH3 is ten million times too slow, for no known reason, and Fe(CO)4 with H2, which changes spin, 20,000 times too fast. Its 20 activation energies are off by 7 kJ/mol (42%), which missed. In that order CCSD(T), which lacks that Ti case, is off by 6%, 16%, elevenfold, eightfold and 21%. Four more cases have no calculated rate. Nearly all the rates are of silanes and germanes, and none is of Mo, W, Ru, Rh or Ir, nor of an exchange between centres, a silylation, an addition to an oxo or a transfer of O. The second reactant is a small molecule that stands for one site of a surface, and its other groups only cap the bonds that would go on into the solid. It's free in the gas, so it lacks the solid's stiffness, crowding and neighbouring sites, and a cap that bends round and binds can set a value or a trend. Each molecule is taken as a monomer, though some dimerise, as many of Al's do. No site's model was checked against a measurement on a surface. So a small difference between two sites may be chance."], "members": [{"member": "a chloride (silica, as SiCl(OSiH3)3), at its Si–Cl: MoH2Cp2 + SiCl(OSiH3)3 → MoH2CpCl + Si(OSiH3)3(cyclo[CHCHCHCHCH]) (Cp is cyclopentadienyl, C5H5)", "ωB97M-V": 194.9, "PW6B95-D3(BJ)": 197.2, "PBE0-D3(BJ)": 192.5, "r²SCAN-D4": 184.2}, {"member": "a fluoride (silica, as SiF(OSiH3)3), at its Si–F: MoH2Cp2 + SiF(OSiH3)3 → MoH2CpF + Si(OSiH3)3(cyclo[CHCHCHCHCH]) (Cp is cyclopentadienyl, C5H5)", "ωB97M-V": 250.0, "PW6B95-D3(BJ)": 258.1, "PBE0-D3(BJ)": 249.1, "r²SCAN-D4": 239.6}, {"member": "a hydride (silica, as SiH(OSiH3)3), at its Si–H: MoH2Cp2 + SiH(OSiH3)3 → MoH3Cp + Si(OSiH3)3(cyclo[CHCHCHCHCH]) (Cp is cyclopentadienyl, C5H5) (MoH3Cp as a triplet)", "note": "Its own record has doubts.", "ωB97M-V": 286.5, "PW6B95-D3(BJ)": 310.7, "PBE0-D3(BJ)": 290.0, "r²SCAN-D4": 283.7}, {"member": "a hydride on nitride (silicon nitride, as SiH(NH2)3), at its Si–H: MoH2Cp2 + SiH(NH2)3 → MoH3Cp + Si(NH2)3(cyclo[CHCHCHCHCH]) (Cp is cyclopentadienyl, C5H5) (MoH3Cp as a triplet)", "note": "Its own record has doubts.", "ωB97M-V": 297.1, "PW6B95-D3(BJ)": 321.5, "PBE0-D3(BJ)": 300.2, "r²SCAN-D4": 293.7}, {"member": "a lone silanol (silica, as Si(OH)(OSiH3)3), at its Si–OH: MoH2Cp2 + Si(OH)(OSiH3)3 → MoH2Cp(OH) + Si(OSiH3)3(cyclo[CHCHCHCHCH]) (Cp is cyclopentadienyl, C5H5)", "note": "Its own record has doubts.", "ωB97M-V": 238.4, "PW6B95-D3(BJ)": 245.3, "PBE0-D3(BJ)": 238.6, "r²SCAN-D4": 230.0}, {"member": "a methoxy group (silica, as Si(OCH3)(OSiH3)3), at its Si–OCH3: MoH2Cp2 + Si(OCH3)(OSiH3)3 → MoH2(CH3O)Cp + Si(OSiH3)3(cyclo[CHCHCHCHCH]) (Cp is cyclopentadienyl, C5H5)", "ωB97M-V": 229.0, "PW6B95-D3(BJ)": 232.6, "PBE0-D3(BJ)": 226.1, "r²SCAN-D4": 216.2}, {"member": "a methyl (a low-k SiOCH, as Si(CH3)(OSiH3)3), at its Si–CH3: MoH2Cp2 + Si(CH3)(OSiH3)3 → MoH2(CH3)Cp + Si(OSiH3)3(cyclo[CHCHCHCHCH]) (Cp is cyclopentadienyl, C5H5)", "ωB97M-V": 301.3, "PW6B95-D3(BJ)": 311.6, "PBE0-D3(BJ)": 305.0, "r²SCAN-D4": 295.8}, {"member": "a silanol on nitride (silicon nitride, as Si(OH)(NH2)3), at its H–OSi(NH2)3: MoH2Cp2 + Si(OH)(NH2)3 → MoH2(OSi(NH2)3)Cp + CpH (Cp is cyclopentadienyl, C5H5)", "note": "Its own record has doubts.", "ωB97M-V": 131.8, "PW6B95-D3(BJ)": 139.6, "PBE0-D3(BJ)": 138.8, "r²SCAN-D4": 121.7}, {"member": "a silanol, in a model with no Si–H (silica, as Si(OH)4), at its H–OSi(OH)3: MoH2Cp2 + Si(OH)4 → MoH2(OSi(OH)3)Cp + CpH (Cp is cyclopentadienyl, C5H5)", "note": "Its own record has doubts.", "ωB97M-V": 137.0, "PW6B95-D3(BJ)": 145.0, "PBE0-D3(BJ)": 144.5, "r²SCAN-D4": 127.8}, {"member": "an amino group (silicon nitride, as Si(NH2)4), at its H–NHSi(NH2)3: MoH2Cp2 + Si(NH2)4 → MoH2(NHSi(NH2)3)Cp + CpH (Cp is cyclopentadienyl, C5H5)", "note": "In the product the new group has bent back and binds the metal again (Mo–N 2.32 Å, order 0.34), which lowers its enthalpy and entropy. A surface may not allow that, unless it's by a neighbouring group of the site itself.", "ωB97M-V": 145.6, "PW6B95-D3(BJ)": 151.8, "PBE0-D3(BJ)": 149.2, "r²SCAN-D4": 139.0}, {"member": "an amino group (silicon nitride, as Si(NH2)4), at its Si–NH2: MoH2Cp2 + Si(NH2)4 → MoH2(NH2)Cp + Si(NH2)3(cyclo[CHCHCHCHCH]) (Cp is cyclopentadienyl, C5H5)", "note": "Its own record has doubts.", "ωB97M-V": 263.4, "PW6B95-D3(BJ)": 270.5, "PBE0-D3(BJ)": 261.5, "r²SCAN-D4": 250.8}, {"member": "an amino group on oxide (silicon oxynitride, as Si(NH2)(OSiH3)3), at its Si–NH2: MoH2Cp2 + Si(NH2)(OSiH3)3 → MoH2(NH2)Cp + Si(OSiH3)3(cyclo[CHCHCHCHCH]) (Cp is cyclopentadienyl, C5H5)", "note": "Its own record has doubts.", "ωB97M-V": 252.8, "PW6B95-D3(BJ)": 258.4, "PBE0-D3(BJ)": 252.0, "r²SCAN-D4": 241.8}, {"member": "an oxygen vacancy, which is an Si–Si bond (silica, as Si(OH)3(Si(OH)3)), at its Si–Si(OH)3: MoH2Cp2 + Si(OH)3(Si(OH)3) → MoH2(Si(OH)3)Cp + Si(OH)3(cyclo[CHCHCHCHCH]) (Cp is cyclopentadienyl, C5H5) (MoH2(Si(OH)3)Cp as a triplet)", "note": "In the product the new group has bent back and binds the metal again (Mo–O 2.29 Å, order 0.32), which lowers its enthalpy and entropy. A surface may not allow that, unless it's by a neighbouring group of the site itself. Its own record has other doubts.", "ωB97M-V": 194.6, "PW6B95-D3(BJ)": 220.3, "PBE0-D3(BJ)": 209.7, "r²SCAN-D4": 205.2}], "agreement": {"margin": 4.0, "all methods": {"on_each_member's_sign": {"agree": 13, "disagree": 0}, "on_each_pair's_order": {"agree": 74, "disagree": 1, "too_close_to_tell": 3}}, "PW6B95-D3(BJ) against ωB97M-V": {"on_each_member's_sign": {"agree": 13, "disagree": 0}, "on_each_pair's_order": {"agree": 74, "disagree": 1, "too_close_to_tell": 3}, "mean_difference": 10.8, "mean_absolute_difference_as_percent_of_the_mean_size": 4.8, "mean_absolute_difference_in_changes_between_members_as_percent_of_their_mean_size": 12.3}, "PBE0-D3(BJ) against ωB97M-V": {"on_each_member's_sign": {"agree": 13, "disagree": 0}, "on_each_pair's_order": {"agree": 76, "disagree": 0, "too_close_to_tell": 2}, "mean_difference": 2.68, "mean_absolute_difference_as_percent_of_the_mean_size": 1.8, "mean_absolute_difference_in_changes_between_members_as_percent_of_their_mean_size": 8.0}, "r²SCAN-D4 against ωB97M-V": {"on_each_member's_sign": {"agree": 13, "disagree": 0}, "on_each_pair's_order": {"agree": 75, "disagree": 0, "too_close_to_tell": 3}, "mean_difference": -7.15, "mean_absolute_difference_as_percent_of_the_mean_size": 3.9, "mean_absolute_difference_in_changes_between_members_as_percent_of_their_mean_size": 9.0}}}, {"quantity": "the enthalpy of the fastest path's highest saddle over the free reactants at 298 K, in kJ/mol", "methods_and_checks": ["Single points in def2-TZVPD in PySCF, on ωB97X-D3(BJ) structures (or in a few cases ωB97X-V's) that the learned potential OrbMol-v2 proposed, with harmonic thermal terms. Each is one reaction of free molecules in the gas, which was listed by rule, and the pair may react faster in another way. Against measurements on small molecules, ωB97M-V missed three of our five marks. Its reaction enthalpies are off by 7 kJ/mol on average (8%) in 27 cases with no transition metal, which passed, and by 20 (24%) in 14 with one, which missed. Its 16 rates of abstraction are off threefold on average, which passed. Its 12 other rates are off twentyfold, and their changes between like cases by 106%, which missed. The worst are its only two of transition metals: Ti(NMe2)4 with NH3 is ten million times too slow, for no known reason, and Fe(CO)4 with H2, which changes spin, 20,000 times too fast. Its 20 activation energies are off by 7 kJ/mol (42%), which missed. In that order CCSD(T), which lacks that Ti case, is off by 6%, 16%, elevenfold, eightfold and 21%. Four more cases have no calculated rate. Nearly all the rates are of silanes and germanes, and none is of Mo, W, Ru, Rh or Ir, nor of an exchange between centres, a silylation, an addition to an oxo or a transfer of O. The second reactant is a small molecule that stands for one site of a surface, and its other groups only cap the bonds that would go on into the solid. It's free in the gas, so it lacks the solid's stiffness, crowding and neighbouring sites, and a cap that bends round and binds can set a value or a trend. Each molecule is taken as a monomer, though some dimerise, as many of Al's do. No site's model was checked against a measurement on a surface. So a small difference between two sites may be chance."], "members": [{"member": "a chloride (silica, as SiCl(OSiH3)3), at its Si–Cl: MoH2Cp2 + SiCl(OSiH3)3 → MoH2CpCl + Si(OSiH3)3(cyclo[CHCHCHCHCH]) (Cp is cyclopentadienyl, C5H5)", "ωB97M-V": 185.2, "PW6B95-D3(BJ)": 172.9, "PBE0-D3(BJ)": 176.2, "r²SCAN-D4": 175.5}, {"member": "a fluoride (silica, as SiF(OSiH3)3), at its Si–F: MoH2Cp2 + SiF(OSiH3)3 → MoH2CpF + Si(OSiH3)3(cyclo[CHCHCHCHCH]) (Cp is cyclopentadienyl, C5H5)", "ωB97M-V": 197.5, "PW6B95-D3(BJ)": 187.7, "PBE0-D3(BJ)": 190.8, "r²SCAN-D4": 180.9}, {"member": "a hydride on nitride (silicon nitride, as SiH(NH2)3), at its Si–H: MoH2Cp2 + SiH(NH2)3 → MoH3Cp + Si(NH2)3(cyclo[CHCHCHCHCH]) (Cp is cyclopentadienyl, C5H5) (MoH3Cp as a triplet)", "note": "The highest saddle is also held by another of the model's groups (Mo–N 2.24 Å, order 0.43). Unless that is a neighbouring group of the site itself, a surface may not offer it, so the saddle may lie too low. Its own record has other doubts.", "ωB97M-V": 209.7, "PW6B95-D3(BJ)": 203.9, "PBE0-D3(BJ)": 193.5, "r²SCAN-D4": 193.4}, {"member": "a methoxy group (silica, as Si(OCH3)(OSiH3)3), at its Si–OCH3: MoH2Cp2 + Si(OCH3)(OSiH3)3 → MoH2(CH3O)Cp + Si(OSiH3)3(cyclo[CHCHCHCHCH]) (Cp is cyclopentadienyl, C5H5)", "ωB97M-V": 201.2, "PW6B95-D3(BJ)": 194.7, "PBE0-D3(BJ)": 196.8, "r²SCAN-D4": 188.7}, {"member": "a methyl (a low-k SiOCH, as Si(CH3)(OSiH3)3), at its Si–CH3: MoH2Cp2 + Si(CH3)(OSiH3)3 → MoH2(CH3)Cp + Si(OSiH3)3(cyclo[CHCHCHCHCH]) (Cp is cyclopentadienyl, C5H5)", "ωB97M-V": 327.6, "PW6B95-D3(BJ)": 316.0, "PBE0-D3(BJ)": 314.9, "r²SCAN-D4": 316.2}, {"member": "a phenolic hydroxyl (an oxidised carbon mask, or a resist, as C6H5OH), at its H–OC6H5: MoH2Cp2 + C6H5OH → MoH2(OC6H5)Cp + CpH (Cp is cyclopentadienyl, C5H5)", "note": "Its own record has doubts.", "ωB97M-V": 169.4, "PW6B95-D3(BJ)": 167.0, "PBE0-D3(BJ)": 152.1, "r²SCAN-D4": 129.9}, {"member": "a silanol on nitride (silicon nitride, as Si(OH)(NH2)3), at its H–OSi(NH2)3: MoH2Cp2 + Si(OH)(NH2)3 → MoH2(OSi(NH2)3)Cp + CpH (Cp is cyclopentadienyl, C5H5)", "note": "The highest saddle is also held by another of the model's groups (Mo–N 2.31 Å, order 0.40). Unless that is a neighbouring group of the site itself, a surface may not offer it, so the saddle may lie too low. Its own record has other doubts.", "ωB97M-V": 152.9, "PW6B95-D3(BJ)": 150.7, "PBE0-D3(BJ)": 144.6, "r²SCAN-D4": 129.5}, {"member": "a silanol, in a model with no Si–H (silica, as Si(OH)4), at its H–OSi(OH)3: MoH2Cp2 + Si(OH)4 → MoH2(OSi(OH)3)Cp + CpH (Cp is cyclopentadienyl, C5H5)", "note": "Its own record has doubts.", "ωB97M-V": 158.8, "PW6B95-D3(BJ)": 155.2, "PBE0-D3(BJ)": 141.6, "r²SCAN-D4": 121.1}, {"member": "an amino group (silicon nitride, as Si(NH2)4), at its H–NHSi(NH2)3: MoH2Cp2 + Si(NH2)4 → MoH2(NHSi(NH2)3)Cp + CpH (Cp is cyclopentadienyl, C5H5)", "note": "The highest saddle is also held by another of the model's groups (Mo–N 2.30 Å, order 0.41). Unless that is a neighbouring group of the site itself, a surface may not offer it, so the saddle may lie too low.", "ωB97M-V": 171.1, "PW6B95-D3(BJ)": 167.1, "PBE0-D3(BJ)": 156.7, "r²SCAN-D4": 147.1}, {"member": "an amino group (silicon nitride, as Si(NH2)4), at its Si–NH2: MoH2Cp2 + Si(NH2)4 → MoH2(NH2)Cp + Si(NH2)3(cyclo[CHCHCHCHCH]) (Cp is cyclopentadienyl, C5H5)", "note": "The highest saddle is also held by another of the model's groups (Mo–N 2.21 Å, order 0.55). Unless that is a neighbouring group of the site itself, a surface may not offer it, so the saddle may lie too low. Its own record has other doubts.", "ωB97M-V": 243.9, "PW6B95-D3(BJ)": 241.8, "PBE0-D3(BJ)": 234.7, "r²SCAN-D4": 233.7}, {"member": "an amino group on oxide (silicon oxynitride, as Si(NH2)(OSiH3)3), at its Si–NH2: MoH2Cp2 + Si(NH2)(OSiH3)3 → MoH2(NH2)Cp + Si(OSiH3)3(cyclo[CHCHCHCHCH]) (Cp is cyclopentadienyl, C5H5)", "note": "The highest saddle is also held by another of the model's groups (Mo–O 2.25 Å, order 0.32). Unless that is a neighbouring group of the site itself, a surface may not offer it, so the saddle may lie too low. Its own record has other doubts.", "ωB97M-V": 226.6, "PW6B95-D3(BJ)": 216.2, "PBE0-D3(BJ)": 219.9, "r²SCAN-D4": 219.0}], "agreement": {"margin": 4.0, "all methods": {"on_each_member's_sign": {"agree": 11, "disagree": 0}, "on_each_pair's_order": {"agree": 49, "disagree": 1, "too_close_to_tell": 5}}, "PW6B95-D3(BJ) against ωB97M-V": {"on_each_member's_sign": {"agree": 11, "disagree": 0}, "on_each_pair's_order": {"agree": 53, "disagree": 0, "too_close_to_tell": 2}, "mean_difference": -6.43, "mean_absolute_difference_as_percent_of_the_mean_size": 3.2, "mean_absolute_difference_in_changes_between_members_as_percent_of_their_mean_size": 8.6}, "PBE0-D3(BJ) against ωB97M-V": {"on_each_member's_sign": {"agree": 11, "disagree": 0}, "on_each_pair's_order": {"agree": 50, "disagree": 0, "too_close_to_tell": 5}, "mean_difference": -11.1, "mean_absolute_difference_as_percent_of_the_mean_size": 5.4, "mean_absolute_difference_in_changes_between_members_as_percent_of_their_mean_size": 10.2}, "r²SCAN-D4 against ωB97M-V": {"on_each_member's_sign": {"agree": 11, "disagree": 0}, "on_each_pair's_order": {"agree": 51, "disagree": 1, "too_close_to_tell": 3}, "mean_difference": -19.0, "mean_absolute_difference_as_percent_of_the_mean_size": 9.3, "mean_absolute_difference_in_changes_between_members_as_percent_of_their_mean_size": 23.1}}}]}